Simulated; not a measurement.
{"formula": "NbRhS4", "space_group": "Pmn2_1", "property": "orbital make-up of the electronic states", "method": {"name": "r²SCAN+rVV10, with Löwdin's projections of the states", "program": "our DFT code", "known_error": "In our tests on 61 crystals, our DFT code and VASP agreed within 0.05 eV on a centre and 1 point on a share nine times in ten, but another choice of orbitals often changes a share by 10 to 60% of itself, and typically moves a centre by 0.1 eV, or by 0.3 for an early metal's d and 0.7 for a metal's p."}, "notes": ["Our DFT code projects the states on free atoms' orbitals, made orthogonal by Löwdin's method, and our own script averages over energy, so counts and shares are approximate.", "A shell's centre is the mean energy of the middle 80% of its filled states, over all its element's atoms, and its marks are the means around their 10% and 90% points. Its count includes its share of the bonds, so a formally empty shell has one too.", "Energies are from the valence-band top, and states are counted down to −12 eV, or −17 for Nb 4d and S 3p. A shell may have gaps between its marks, so its centre is a mean and needn't be a level. Weight in a distant band can pull a mark far out, and the centre too.", "The shares of the highest filled and the lowest empty state are means over any states that are degenerate with them. Those within 0.3 eV can differ, since a flatter band nearby can outweigh that state.", "The rest of the states lies in shells that aren't named, such as most elements' outer s, or in no orbital, as between the atoms. Most metals' empty p shells aren't projected on, so their neighbours' counts and shares take in part of that weight."], "caution": "The crystal's structure or ground state is in some doubt; see the notes after the results.", "structure": {"cell": {"a": 3.452, "b": 11.388, "c": 11.723}, "sites": [["Rh", "2a", 0, 0.0341, 0], ["Rh", "2a", 0, 0.2375, 0.4973], ["Nb", "2a", 0, 0.5522, 1.0007], ["Nb", "2a", 0, 0.7554, 0.4984], ["S", "2a", 0, 0.0577, 0.3948], ["S", "2a", 0, 0.1884, 0.862], ["S", "2a", 0, 0.3515, 0.1119], ["S", "2a", 0, 0.3905, 0.6369], ["S", "2a", 0, 0.5546, 0.3885], ["S", "2a", 0, 0.7017, 0.8659], ["S", "2a", 0, 0.8545, 0.1019], ["S", "2a", 0, 0.9065, 0.632]], "relaxed_in": "r²SCAN+rVV10", "starting_structure": "a guess, made by putting other elements into another crystal's structure, and relaxing or resizing it with learned potentials"}, "values": {"filled_shells": {"Rh 4d": {"electrons_per_atom": 7.7, "centre_eV": -3.18, "lower_mark_eV": -5.5, "upper_mark_eV": -1.0}, "Nb 4d": {"electrons_per_atom": 3.9, "centre_eV": null, "lower_mark_eV": null, "upper_mark_eV": -1.2}, "S 3p": {"electrons_per_atom": 4.4, "centre_eV": -3.14, "lower_mark_eV": -5.5, "upper_mark_eV": -0.9}}, "shares_within_0.3_eV_of_the_valence_band_top_percent": {"S 3p": 77, "Rh 4d": 13, "Nb 4d": 8, "the rest": 3}, "shares_within_0.3_eV_of_the_conduction_band_bottom_percent": {"Nb 4d": 62, "S 3p": 28, "Rh 4d": 4, "the rest": 6}, "shares_of_the_highest_filled_state_percent": {"S 3p": 79, "Rh 4d": 12, "Nb 4d": 6, "the rest": 2}, "shares_of_the_lowest_empty_state_percent": {"Nb 4d": 63, "S 3p": 29, "Rh 4d": 3, "the rest": 5}}, "ground_state": {"method": "r²SCAN+rVV10", "program": "our DFT code", "energy_above_hull_meV_per_atom": 0, "magnetic_order": "none"}, "notes_on_the_results": {"notes": ["Part of Nb 4d lies far down, among the s bands, which pull its lower mark down to −9.9 eV, and can pull its centre too, which comes out at −3.76 eV, so neither is given as a value.", "The remaining notes are on the crystal's structure and ground state.", "In r²SCAN+rVV10, a gap as narrow as this crystal's is often half the real one, or less."]}, "run_times": {"this_property": ["Our DFT code, r²SCAN+rVV10 single point with density of states (24 atoms, 81 k-points, 400-point k-mesh for the density of states): 86 s on 16 vCPUs (AMD EPYC)."]}}